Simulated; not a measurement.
{"material": "R-3m PtTe(0001) on R-3c Ga₂O₃(0001)", "family": "metals on semiconductors and insulators", "design": {"substrate": "Ga2O3 R-3c", "film": "PtTe", "fit": 1}, "method": "One abrupt interface between two stoichiometric slabs in vacuum, at 0 K, with the film strained to the substrate. Indices are on the axes of each space group's standard setting. Each crystal was relaxed beforehand in r²SCAN+rVV10 in VASP. The learned potential PET-MAD ranked its faces and endings, and with D3 chose the arrangement, and but for magnetic metals and some other magnets set the film's thinning and inner displacements and each slab's far face, which DFT holds as they are. r²SCAN+rVV10 in our DFT code (PAW, 480 eV, dipole correction) relaxed up to 6 Å on each side of the interface, and the same atoms of each slab alone, for up to three pairs of endings. The values are those of the pair with the highest work of separation less the cost of its two cuts, which is the potential's less what the bare slabs gain in DFT. Band edges are those of the unstrained bulk crystals in HSE06, plus any spin–orbit shift from r²SCAN in VASP, lined up by the atoms' potentials in each slab's middle, and followed to the interface along any field there.", "check_against_measurements": {"summary": "The barriers were compared with published measurements on 249 pairs, whatever face was measured and with a pair's two barriers related by its measured gap, and were 0.45 eV off for electrons and 0.53 for holes (root mean square), with the largest misses on wide gaps. Their differences between two substrates under one metal beat predicting none, though for electrons only narrowly without the gaps of over 5 eV, but those between two metals on one substrate didn't: they were 0.44 eV off against 0.38, though 70% of those measured at 0.2 eV or more had the right sign. The works were compared with those of 62 pairs, mostly from liquid drops on ceramics or glass and then raised by 28% (the median by which the solid metals' calculated surface energies exceed their liquids' measured surface tensions), and were 0.76 J/m² too high on average, most of all on nitrides, SiC and diamond, and their differences were worse than predicting none (1.04 against 0.54 J/m²). The dipole is unchecked. Where two metals' barriers were calculated to differ by 0.65 eV or more, the measured difference was typically a third of that, so a ranking of metals is the calculation's, and may not hold in real contacts. The 25 electron barriers that were calculated at 0.6 eV or less, with 1.5 eV or more for holes, were 0.5 eV too low on average. About a fifth of the library was added after this comparison: most of its magnets, ordered alloys and semimetals, every crystal of over 24 atoms, and those with Pr, Nd or a noble gas. Eleven electron barriers with those metals, seven of them Cr's, were then 0.77 eV off, or 0.43 without Cr on BN, which was 2.2 eV too low. Three more were stopped unfinished.", "properties": {"electron barrier": {"bar": "missed, with an error in a change of substrate of 0.63 eV, against a bar of 0.40 and 1.31 for predicting no change", "least_change_taken_as_resolved": "0.65 eV"}, "hole barrier": {"bar": "missed, with an error in a change of substrate of 0.80 eV, against a bar of 0.40 and 1.71 for predicting no change", "least_change_taken_as_resolved": "0.8 eV"}}, "failed": {"a barrier's change between two metals on one substrate": "an error of 0.44 eV, against a bar of 0.40 and 0.38 for predicting no change", "work of separation": "an error in a change of 1.04 J/m², against a bar of 0.45 and 0.54 for predicting no change"}}, "known_limit": "Against measurements of liquid metals on crystals with a gap, this method's works of separation did worse than predicting no change. They are those of ideal, clean faces, and can be many times the measured ones, above all on diamond, SiC and nitrides. Our DFT code often warns that a k-mesh, which is shifted off Γ, lacks the crystal's symmetry. For 107 bulk crystals with that warning, the HSE06 gaps were within 0.1 eV of VASP's. Its effect on the slabs is untested.", "warnings": ["Nothing tests how far the two crystals would react in time, or whether this interface could be grown. Other faces, endings or oxygen contents can give very different values."], "substrate": {"formula": "Ga2O3", "space_group": "R-3c", "lattice_lengths_A": [4.985, 4.985, 13.421], "face": "(0001)", "cells_in_the_ending": 1, "outer_planes_before_relaxing": "Ga, O₃ at 0.8 Å, Ga at 1.6 Å, Ga at 2.2 Å", "on_the_relaxed_bare_face": "each element's outermost atom lies at a depth of 0.0 Å for Ga and 0.1 Å for O", "hse06_gap_eV": 4.63, "r2scan_rvv10_gap_without_spin_orbit_coupling_eV": 3.53, "spin_orbit_coupling_included": true, "bare_ionisation_energy_eV": 7.95, "bare_electron_affinity_eV": 3.31}, "film": {"formula": "PtTe", "space_group": "R-3m", "lattice_lengths_A": [3.96, 3.96, 20.328], "face": "(0001)", "cells_in_the_ending": 1, "outer_planes_before_relaxing": "Te, Pt at 1.2 Å, Pt at 2.7 Å", "on_the_relaxed_bare_face": "each element's outermost atom lies at a depth of 0.0 Å for Te and 1.4 Å for Pt", "note": "The lattice lengths are the unstrained crystal's, and the bare levels the strained film's.", "bare_work_function_eV": 4.62}, "fit": "7 cells of PtTe(0001) on 4 of Ga₂O₃(0001), with [5-4-10] along [1-210], in 86.1 Å² and 216 atoms; the film is strained by −4.8% and −4.8% in the plane and +7.2% along its normal", "values": {"electron_barrier_eV": 2.1, "hole_barrier_eV": 2.54, "work_of_separation_J_per_m2": 0.51, "shortest_distance_across_A": 2.91, "interface_dipole_eV": -0.79}, "standard_errors": {}, "definitions": {"electron_barrier_eV": "The substrate's conduction edge less the Fermi level.", "hole_barrier_eV": "The Fermi level less the substrate's valence edge.", "work_of_separation_J_per_m2": "The energy to part the interface into two relaxed slabs, with the film still strained.", "shortest_distance_across_A": "The shortest distance between an atom of the substrate and one of the film.", "interface_dipole_eV": "How far joining raises the film's levels against the substrate's, from where a common vacuum level puts them."}, "search": ["the learned potential PET-MAD, with D3's dispersion, relaxed 32 placings, and has a work of separation of 0.54 J/m² for this one", "Ga₂O₃ ends, before relaxing and in one cell of its face, in Ga, O₃ at 0.8 Å, Ga at 1.6 Å, Ga at 2.2 Å", "PtTe ends, before relaxing and in one cell of its face, in Te, Pt at 1.2 Å, Pt at 2.7 Å"], "other_endings": [], "bonding": "shortest distance across 2.91 Å (Te–Ga, the film's atom first); contacts within 1.17 times their covalent radii and 0.7 Å of both atoms' shortest: Te–Ga 3.5 per nm² at 2.91–2.94 Å", "structure": {"cell_A": [[9.971, 0.0, 0.0], [-4.985, 8.635, 0.0], [0.0, 0.0, 44.8]], "symbols": "Ga O O O Ga Ga O O O Ga Ga O O O Ga Ga O O O Ga Ga O O O Ga Ga O O O Ga Ga O O O Ga Ga O O O Ga Ga O O O Ga Ga O O O Ga Ga O O O Ga Ga O O O Ga Ga O O O Ga Ga O O O Ga Ga O O O Ga Ga O O O Ga Ga O O O Ga Ga O O O Ga Ga O O O Ga Ga O O O Ga Ga O O O Ga Ga O O O Ga Ga O O O Ga Ga O O O Ga Ga O O O Ga Ga O O O Ga Ga O O O Ga Ga O O O Ga Ga O O O Ga Ga O O O Ga Ga O O O Ga Ga O O O Ga Te Pt Pt Te Te Pt Pt Te Te Pt Pt Te Te Pt Pt Te Te Pt Pt Te Te Pt Pt Te Te Pt Pt Te Te Pt Pt Te Te Pt Pt Te Te Pt Pt Te Te Pt Pt Te Te Pt Pt Te Te Pt Pt Te Te Pt Pt Te", "substrate_atoms": 160, "positions_from_the_learned_potential_A": [[-0.0, 2.88, 7.22], [1.77, 2.94, 7.35], [-0.94, 4.38, 7.35], [4.15, 1.32, 7.35], [2.49, 1.44, 8.24], [2.49, 4.32, 8.59], [3.26, 2.78, 9.59], [0.95, 1.43, 9.59], [3.27, 0.11, 9.59], [-0.0, 2.88, 10.45], [2.49, 1.44, 11.01], [-0.76, 1.57, 11.84], [1.51, 2.88, 11.84], [-0.76, 4.19, 11.84], [2.49, 4.32, 12.66], [-0.0, 2.88, 13.25], [0.76, 1.31, 14.08], [0.98, 4.32, 14.08], [3.25, 3.01, 14.08], [2.49, 1.44, 14.9], [2.49, 4.32, 15.49], [1.74, 0.13, 16.31], [4.01, 1.44, 16.31], [1.74, 2.75, 16.31], [-0.0, 2.88, 17.14], [2.49, 1.44, 17.73], [0.76, 4.18, 18.54], [-1.52, 2.88, 18.55], [0.75, 1.56, 18.55], [2.48, 4.32, 19.36], [0.0, 2.87, 19.95], [1.74, 2.97, 20.79], [-0.96, 4.32, 20.76], [4.2, 1.35, 20.84], [2.48, 1.44, 21.8], [2.5, 4.33, 22.12], [3.21, 2.83, 23.07], [0.93, 1.38, 23.07], [3.31, 0.1, 23.04], [0.02, 2.91, 23.34], [-2.49, 7.2, 7.22], [-0.73, 7.26, 7.35], [1.55, 0.06, 7.35], [1.66, 5.63, 7.35], [-0.0, 5.76, 8.24], [4.98, 0.0, 8.59], [0.77, 7.09, 9.59], [-1.54, 5.75, 9.59], [0.78, 4.42, 9.59], [-2.49, 7.2, 10.45], [-0.0, 5.76, 11.01], [-3.25, 5.89, 11.84], [-0.98, 7.2, 11.84], [-3.25, 8.51, 11.84], [-0.0, 8.64, 12.66], [-2.49, 7.2, 13.25], [-1.74, 5.63, 14.08], [-1.51, 8.64, 14.08], [0.76, 7.33, 14.08], [-0.0, 5.76, 14.9], [-0.0, 8.64, 15.49], [-0.76, 4.45, 16.31], [1.51, 5.76, 16.31], [-0.76, 7.07, 16.31], [-2.49, 7.2, 17.14], [-0.0, 5.76, 17.73], [-1.73, 8.51, 18.55], [-4.01, 7.2, 18.55], [-1.74, 5.89, 18.54], [0.0, 8.63, 19.36], [-2.5, 7.2, 19.95], [-0.76, 7.31, 20.76], [1.53, 0.01, 20.81], [1.73, 5.64, 20.76], [0.0, 5.76, 21.73], [-0.01, 8.63, 22.12], [0.71, 7.13, 22.97], [-1.54, 5.68, 22.97], [0.83, 4.46, 22.97], [-2.48, 7.16, 23.34], [4.99, 2.88, 7.22], [6.75, 2.94, 7.35], [4.05, 4.38, 7.35], [9.14, 1.32, 7.35], [7.48, 1.44, 8.24], [7.48, 4.32, 8.59], [8.24, 2.78, 9.59], [5.94, 1.43, 9.59], [8.25, 0.11, 9.59], [4.98, 2.88, 10.45], [7.48, 1.44, 11.01], [4.23, 1.57, 11.84], [6.5, 2.88, 11.84], [4.23, 4.19, 11.84], [7.48, 4.32, 12.66], [4.99, 2.88, 13.25], [5.74, 1.31, 14.08], [5.97, 4.32, 14.08], [8.23, 3.01, 14.08], [7.48, 1.44, 14.9], [7.48, 4.32, 15.49], [6.72, 0.13, 16.31], [8.99, 1.44, 16.31], [6.72, 2.75, 16.31], [4.99, 2.88, 17.14], [7.48, 1.44, 17.73], [5.75, 4.18, 18.55], [3.47, 2.89, 18.55], [5.73, 1.56, 18.55], [-2.48, 4.32, 19.36], [4.99, 2.88, 19.94], [6.7, 2.96, 20.84], [4.06, 4.32, 20.84], [9.2, 1.32, 20.81], [7.49, 1.42, 21.8], [-2.48, 4.31, 22.12], [8.23, 2.82, 23.04], [5.92, 1.36, 23.07], [8.31, 0.11, 23.06], [4.99, 2.88, 23.1], [2.49, 7.2, 7.22], [4.26, 7.26, 7.35], [6.54, 0.06, 7.35], [6.65, 5.63, 7.35], [4.98, 5.76, 8.24], [9.97, 0.0, 8.59], [5.75, 7.09, 9.59], [3.44, 5.75, 9.59], [5.76, 4.42, 9.59], [2.49, 7.2, 10.45], [4.99, 5.76, 11.01], [1.74, 5.89, 11.84], [4.01, 7.2, 11.84], [1.74, 8.51, 11.84], [4.99, 8.64, 12.66], [2.49, 7.2, 13.25], [3.25, 5.63, 14.08], [3.47, 8.64, 14.08], [5.74, 7.33, 14.08], [4.99, 5.76, 14.9], [4.99, 8.64, 15.49], [4.23, 4.45, 16.31], [6.5, 5.76, 16.31], [4.23, 7.07, 16.31], [2.49, 7.2, 17.14], [4.99, 5.76, 17.73], [3.26, 8.5, 18.55], [0.99, 7.2, 18.54], [3.26, 5.88, 18.55], [-4.98, 8.63, 19.38], [2.5, 7.2, 19.95], [4.23, 7.3, 20.81], [6.53, 0.02, 20.79], [6.7, 5.64, 20.79], [5.0, 5.77, 21.8], [-4.99, 8.63, 22.16], [5.72, 7.14, 23.06], [3.42, 5.72, 23.04], [5.83, 4.44, 23.07], [2.46, 7.2, 23.34], [1.43, 1.64, 37.58], [3.56, 1.23, 36.18], [2.85, 3.29, 34.62], [4.99, 2.88, 33.22], [3.57, 1.21, 30.42], [2.84, 3.27, 29.02], [1.44, 1.61, 27.45], [3.58, 1.25, 26.05], [-1.42, 4.11, 37.58], [0.72, 3.7, 36.18], [0.0, 5.75, 34.62], [2.14, 5.34, 33.22], [0.71, 3.7, 30.42], [0.0, 5.75, 29.0], [-1.46, 4.13, 27.43], [0.66, 3.63, 26.08], [7.84, 0.41, 37.58], [-4.98, 8.63, 36.18], [-0.71, 2.05, 34.62], [1.43, 1.64, 33.22], [4.99, 8.63, 30.34], [-0.72, 2.09, 28.98], [7.86, 0.43, 27.45], [4.99, 8.63, 26.03], [5.7, 6.58, 37.58], [-2.13, 6.16, 36.18], [-2.85, 8.22, 34.62], [-0.71, 7.81, 33.22], [-2.13, 6.16, 30.42], [-2.81, 8.2, 28.99], [5.67, 6.58, 27.45], [-2.17, 6.25, 26.08], [4.99, 2.88, 37.58], [7.13, 2.46, 36.18], [6.41, 4.52, 34.62], [-1.42, 4.11, 33.22], [7.13, 2.48, 30.42], [6.4, 4.53, 29.02], [4.99, 2.87, 27.48], [7.11, 2.46, 26.05], [-0.71, 7.81, 37.58], [1.43, 7.4, 36.18], [5.7, 0.82, 34.62], [7.84, 0.41, 33.22], [1.42, 7.39, 30.43], [5.72, 0.82, 29.02], [-0.67, 7.83, 27.44], [1.51, 7.38, 26.08], [2.14, 5.34, 37.58], [4.28, 4.93, 36.18], [3.56, 6.99, 34.62], [5.7, 6.58, 33.22], [4.26, 4.93, 30.42], [3.53, 6.96, 28.99], [2.14, 5.3, 27.44], [4.29, 4.91, 26.05]], "relaxed_positions_A": [[-0.0, 2.88, 7.22], [1.77, 2.94, 7.35], [-0.94, 4.38, 7.35], [4.15, 1.32, 7.35], [2.49, 1.44, 8.24], [2.49, 4.32, 8.59], [3.26, 2.78, 9.59], [0.95, 1.43, 9.59], [3.27, 0.11, 9.59], [-0.0, 2.88, 10.45], [2.49, 1.44, 11.01], [-0.76, 1.57, 11.84], [1.51, 2.88, 11.84], [-0.76, 4.19, 11.84], [2.49, 4.32, 12.66], [0.0, 2.88, 13.25], [0.76, 1.31, 14.08], [0.98, 4.32, 14.08], [3.25, 3.01, 14.08], [2.49, 1.44, 14.9], [2.49, 4.32, 15.49], [1.74, 0.13, 16.31], [4.01, 1.44, 16.31], [1.74, 2.75, 16.31], [0.0, 2.88, 17.14], [2.49, 1.44, 17.73], [0.76, 4.18, 18.54], [-1.52, 2.88, 18.55], [0.75, 1.56, 18.55], [2.48, 4.32, 19.36], [0.0, 2.87, 19.95], [1.74, 2.98, 20.78], [-0.96, 4.32, 20.75], [4.21, 1.36, 20.83], [2.47, 1.44, 21.8], [2.5, 4.33, 22.12], [3.21, 2.83, 23.06], [0.93, 1.38, 23.05], [3.31, 0.1, 23.03], [0.03, 2.9, 23.32], [-2.49, 7.2, 7.22], [-0.73, 7.26, 7.35], [1.55, 0.06, 7.35], [1.66, 5.63, 7.35], [-0.0, 5.76, 8.24], [4.98, 0.0, 8.59], [0.77, 7.09, 9.59], [-1.54, 5.75, 9.59], [0.78, 4.42, 9.59], [-2.49, 7.2, 10.45], [-0.0, 5.76, 11.01], [-3.25, 5.89, 11.84], [-0.98, 7.2, 11.84], [-3.25, 8.51, 11.84], [0.0, 8.64, 12.66], [-2.49, 7.2, 13.25], [-1.74, 5.63, 14.08], [-1.51, 8.64, 14.08], [0.76, 7.33, 14.08], [0.0, 5.76, 14.9], [0.0, 8.64, 15.49], [-0.76, 4.45, 16.31], [1.51, 5.76, 16.31], [-0.76, 7.07, 16.31], [-2.49, 7.2, 17.14], [0.0, 5.76, 17.73], [-1.73, 8.52, 18.55], [-4.01, 7.2, 18.55], [-1.74, 5.89, 18.53], [0.0, 8.62, 19.36], [-2.5, 7.2, 19.95], [-0.76, 7.31, 20.75], [1.54, 0.01, 20.8], [1.73, 5.64, 20.75], [0.0, 5.76, 21.73], [-0.01, 8.63, 22.12], [0.71, 7.12, 22.96], [-1.54, 5.68, 22.97], [0.83, 4.46, 22.97], [-2.48, 7.16, 23.31], [4.99, 2.88, 7.22], [6.75, 2.94, 7.35], [4.05, 4.38, 7.35], [9.14, 1.32, 7.35], [7.48, 1.44, 8.24], [7.48, 4.32, 8.59], [8.24, 2.78, 9.59], [5.94, 1.43, 9.59], [8.25, 0.11, 9.59], [4.98, 2.88, 10.45], [7.48, 1.44, 11.01], [4.23, 1.57, 11.84], [6.5, 2.88, 11.84], [4.23, 4.19, 11.84], [7.48, 4.32, 12.66], [4.99, 2.88, 13.25], [5.74, 1.31, 14.08], [5.97, 4.32, 14.08], [8.23, 3.01, 14.08], [7.48, 1.44, 14.9], [7.48, 4.32, 15.49], [6.72, 0.13, 16.31], [8.99, 1.44, 16.31], [6.72, 2.75, 16.31], [4.99, 2.88, 17.14], [7.48, 1.44, 17.73], [5.75, 4.18, 18.55], [3.47, 2.89, 18.55], [5.73, 1.56, 18.55], [-2.48, 4.33, 19.36], [4.99, 2.88, 19.92], [6.7, 2.96, 20.83], [4.06, 4.32, 20.83], [9.19, 1.32, 20.8], [7.49, 1.42, 21.8], [-2.48, 4.31, 22.12], [8.23, 2.82, 23.03], [5.92, 1.36, 23.06], [8.31, 0.11, 23.05], [4.99, 2.88, 23.04], [2.49, 7.2, 7.22], [4.26, 7.26, 7.35], [6.54, 0.06, 7.35], [6.65, 5.63, 7.35], [4.98, 5.76, 8.24], [9.97, 0.0, 8.59], [5.75, 7.09, 9.59], [3.44, 5.75, 9.59], [5.76, 4.42, 9.59], [2.49, 7.2, 10.45], [4.99, 5.76, 11.01], [1.74, 5.89, 11.84], [4.01, 7.2, 11.84], [1.74, 8.51, 11.84], [4.99, 8.64, 12.66], [2.49, 7.2, 13.25], [3.25, 5.63, 14.08], [3.47, 8.64, 14.08], [5.74, 7.33, 14.08], [4.99, 5.76, 14.9], [4.99, 8.64, 15.49], [4.23, 4.45, 16.31], [6.5, 5.76, 16.31], [4.23, 7.07, 16.31], [2.49, 7.2, 17.14], [4.99, 5.76, 17.73], [3.26, 8.5, 18.55], [0.99, 7.2, 18.54], [3.25, 5.88, 18.55], [-4.99, 8.63, 19.38], [2.5, 7.2, 19.95], [4.23, 7.3, 20.8], [6.53, 0.02, 20.78], [6.7, 5.64, 20.78], [5.0, 5.77, 21.8], [-4.99, 8.63, 22.14], [5.72, 7.14, 23.05], [3.42, 5.72, 23.03], [5.84, 4.44, 23.05], [2.46, 7.2, 23.34], [1.34, 1.66, 37.64], [3.47, 1.25, 36.23], [2.76, 3.31, 34.67], [4.9, 2.9, 33.27], [3.57, 1.22, 30.43], [2.87, 3.27, 29.03], [1.43, 1.61, 27.46], [3.56, 1.23, 26.05], [-1.51, 4.13, 37.64], [0.63, 3.72, 36.23], [-0.09, 5.77, 34.67], [2.05, 5.36, 33.27], [0.73, 3.7, 30.41], [0.01, 5.75, 29.02], [-1.46, 4.13, 27.42], [0.68, 3.64, 26.08], [7.75, 0.43, 37.64], [-5.07, 8.65, 36.23], [-0.8, 2.07, 34.67], [1.34, 1.66, 33.27], [4.99, 8.63, 30.36], [-0.71, 2.09, 29.02], [7.85, 0.43, 27.46], [4.99, 8.64, 26.05], [5.61, 6.59, 37.64], [-2.22, 6.18, 36.23], [-2.94, 8.24, 34.67], [-0.8, 7.83, 33.27], [-2.13, 6.14, 30.41], [-2.81, 8.21, 29.02], [5.66, 6.59, 27.47], [-2.18, 6.23, 26.09], [4.9, 2.89, 37.64], [7.04, 2.48, 36.23], [6.32, 4.54, 34.67], [-1.51, 4.13, 33.27], [7.12, 2.47, 30.42], [6.4, 4.52, 29.03], [4.99, 2.87, 27.42], [7.13, 2.45, 26.05], [-0.8, 7.83, 37.64], [1.34, 7.42, 36.23], [5.61, 0.84, 34.67], [7.75, 0.43, 33.27], [1.39, 7.4, 30.42], [5.7, 0.83, 29.03], [-0.69, 7.82, 27.42], [1.51, 7.4, 26.08], [2.05, 5.36, 37.64], [4.19, 4.95, 36.23], [3.47, 7.01, 34.67], [5.61, 6.6, 33.27], [4.26, 4.94, 30.43], [3.52, 6.97, 29.03], [2.15, 5.31, 27.42], [4.3, 4.93, 26.05]], "largest_force_eV_per_A": 0.055}, "run_times": ["structure search with the learned potential PET-MAD and D3 (216 atoms): 559 s on 16 vCPUs (AMD EPYC).", "r²SCAN+rVV10 potentials and edges of a bulk crystal in our DFT code (10 atoms): 5 s on 16 vCPUs (AMD EPYC).", "HSE06 band edges of a bulk crystal in our DFT code (10 atoms): 7 s on 16 vCPUs (AMD EPYC).", "r²SCAN+rVV10 relaxation of a slab in our DFT code, 3 runs (56 to 216 atoms): 140 to 940 s each on 16 vCPUs (Intel Xeon).", "r²SCAN+rVV10 single point of a slab in our DFT code (216 atoms): 555 s on 60 vCPUs (Intel Xeon).", "r²SCAN+rVV10 single point of a slab in our DFT code, 2 runs (56 to 160 atoms): 133 to 313 s each on 16 vCPUs (Intel Xeon)."]}